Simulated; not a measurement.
{"material": "P-3m1 Nd₂O₃(01-11) on Pca2₁ ZrO₂(100)", "family": "junctions of semiconductors and insulators", "design": {"substrate": "ZrO2 Pca2_1", "film": "Nd2O3", "fit": 1}, "method": "One abrupt interface between two stoichiometric slabs in vacuum, at 0 K, with the film strained to the substrate. Indices are on the axes of each space group's standard setting. Each crystal was relaxed beforehand in r²SCAN+rVV10 in VASP. The learned potential PET-MAD ranked its faces and endings, and with D3 chose the arrangement, and but for magnetic metals and some other magnets set the film's thinning and inner displacements and each slab's far face, which DFT holds as they are. r²SCAN+rVV10 in our DFT code (PAW, 480 eV, dipole correction) relaxed up to 6 Å on each side of the interface, and the same atoms of each slab alone, for up to three pairs of endings. The values are those of the pair with the highest work of separation less the cost of its two cuts, which is the potential's less what the bare slabs gain in DFT. Band edges are those of the unstrained bulk crystals in HSE06, plus any spin–orbit shift from r²SCAN in VASP, lined up by the atoms' potentials in each slab's middle, and followed to the interface along any field there.", "check_against_measurements": {"summary": "The valence offsets were compared with published measurements on 103 pairs, whatever face was measured, and the conduction offsets on 40, many of them derived from measured gaps. They were 0.91 and 0.93 eV off (root mean square). Half of the valence offsets were within 0.38 eV, but 19 missed by over 1 eV, and the worst by 3.9 eV. Sorted afterwards, those with a face that is said to be made neutral by a partly filled plane, or with a warning of a field, did no better than predicting no change, and those with a gap of over 6 eV were about 1.2 eV off. The work and the dipole are unchecked. About a fifth of the library was added after this comparison: most of its magnets, ordered alloys and semimetals, every crystal of over 24 atoms, and those with Pr, Nd or a noble gas.", "properties": {"valence offset": {"bar": "missed, with a mean error in a change of 0.92 eV, against a bar of 0.35 and 1.76 for predicting no change", "least_change_taken_as_resolved": "0.95 eV"}, "conduction offset": {"bar": "missed, with a mean error in a change of 0.70 eV, against a bar of 0.35 and 1.42 for predicting no change", "least_change_taken_as_resolved": "0.95 eV"}}}, "warnings": ["The 4f electrons of Nd are held in the core, as for a trivalent atom, by pslibrary's PAW files with an added f projector that was set by agreement with VASP.", "In real Nd₂O₃, 4f levels can lie inside this gap, which may then be narrower by half an eV or more, and neither code has them.", "Nothing tests how far the two crystals would react in time, or whether this interface could be grown. Other faces, endings or oxygen contents can give very different values."], "caution": "Some of these results are doubtful; see the notes after them.", "substrate": {"formula": "ZrO2", "space_group": "Pca2_1", "lattice_lengths_A": [5.272, 5.064, 5.085], "face": "(100)", "cells_in_the_ending": 1, "outer_planes_before_relaxing": "O, O at 0.5 Å, Zr at 1.1 Å, Zr at 1.4 Å (the cut goes through a plane of O₂, and leaves it partly filled, with O)", "on_the_relaxed_bare_face": "each element's outermost atom lies at a depth of 0.0 Å for O and 1.0 Å for Zr", "hse06_gap_eV": 5.5, "r2scan_rvv10_gap_without_spin_orbit_coupling_eV": 4.39, "spin_orbit_coupling_included": true, "bare_ionisation_energy_eV": 8.53, "bare_electron_affinity_eV": 3.03}, "film": {"formula": "Nd2O3", "space_group": "P-3m1", "lattice_lengths_A": [3.841, 3.841, 5.984], "face": "(01-11)", "cells_in_the_ending": 1, "outer_planes_before_relaxing": "O, NdO at 0.8 Å, Nd at 1.2 Å, O at 1.8 Å", "on_the_relaxed_bare_face": "each element's outermost atom lies at a depth of 0.0 Å for O and 0.7 Å for Nd", "note": "The lattice lengths are the unstrained crystal's, and the bare levels the strained film's.", "hse06_gap_eV": 5.27, "r2scan_rvv10_gap_without_spin_orbit_coupling_eV": 4.22, "spin_orbit_coupling_included": true, "bare_ionisation_energy_eV": 6.31, "bare_electron_affinity_eV": 1.04}, "fit": "3 cells of Nd₂O₃(01-11) on 3 of ZrO₂(100), with [1-213] along [011], in 77.3 Å² and 231 atoms; the film is strained by +1.7% and −3.7% in the plane and +2.0% along its normal", "values": {"valence_offset_eV": 1.04, "conduction_offset_eV": 0.81, "work_of_separation_J_per_m2": 1.7, "shortest_distance_across_A": 2.04, "interface_dipole_eV": -1.18, "alignment": "staggered (type II), with the lower conduction edge in ZrO₂ and the higher valence edge in Nd₂O₃"}, "standard_errors": {}, "definitions": {"valence_offset_eV": "The film's valence edge less the substrate's.", "conduction_offset_eV": "The film's conduction edge less the substrate's.", "work_of_separation_J_per_m2": "The energy to part the interface into two relaxed slabs, with the film still strained.", "shortest_distance_across_A": "The shortest distance between an atom of the substrate and one of the film.", "interface_dipole_eV": "How far joining raises the film's levels against the substrate's, from where a common vacuum level puts them."}, "search": ["the learned potential PET-MAD, with D3's dispersion, relaxed 32 placings, and has a work of separation of 1.78 J/m² for this one", "ZrO₂ ends, before relaxing and in one cell of its face, in O, O at 0.5 Å, Zr at 1.1 Å, Zr at 1.4 Å (the cut goes through a plane of O₂, and leaves it partly filled, with O)", "Nd₂O₃ ends, before relaxing and in one cell of its face, in O, NdO at 0.8 Å, Nd at 1.2 Å, O at 1.8 Å", "the potential has no spin, and was given La in place of Nd"], "other_endings": [], "bonding": "shortest distance across 2.04 Å (O–Zr, the film's atom first); contacts within 1.17 times their covalent radii and 0.7 Å of both atoms' shortest: O–Zr 6.5 per nm² at 2.04–2.13 Å, Nd–O 14.2 per nm² at 2.39–3.07 Å", "structure": {"cell_A": [[5.064, 5.085, 0.0], [-10.128, 5.085, 0.0], [0.0, 0.0, 53.76]], "symbols": "O O Zr Zr O O O O Zr Zr O O O O Zr Zr O O O O Zr Zr O O O O Zr Zr O O O O Zr Zr O O O O Zr Zr O O O O Zr Zr O O O O Zr Zr O O O O Zr Zr O O O O Zr Zr O O O O Zr Zr O O O O Zr Zr O O O O Zr Zr O O O O Zr Zr O O O O Zr Zr O O O O Zr Zr O O O O Zr Zr O O O O Zr Zr O O O O Zr Zr O O O O Zr Zr O O O Nd O Nd O O Nd O Nd O O Nd O Nd O O Nd O Nd O O Nd O Nd O O Nd O Nd O O Nd O Nd O O Nd O Nd O O Nd O Nd O O Nd O Nd O O Nd O Nd O O Nd O Nd O O Nd O Nd O O Nd O Nd O O Nd O Nd O O Nd O Nd O O Nd O Nd O O Nd O Nd O O Nd O Nd O O Nd O Nd O O Nd O Nd O", "substrate_atoms": 126, "positions_from_the_learned_potential_A": [[-5.04, 3.84, 7.3], [-2.56, 6.23, 7.49], [-3.85, 7.64, 8.25], [-1.23, 5.04, 8.41], [-2.32, 8.57, 9.11], [-4.97, 6.35, 9.36], [-4.95, 8.89, 9.9], [-2.3, 5.95, 10.23], [-1.21, 7.63, 10.85], [-3.87, 5.06, 11.14], [-2.86, 8.4, 11.73], [-0.18, 6.35, 12.15], [-5.25, 3.8, 12.47], [-2.89, 5.79, 12.94], [-3.88, 7.64, 13.48], [-1.18, 5.09, 13.8], [-2.17, 8.34, 14.34], [-4.87, 6.36, 14.87], [-4.87, 8.9, 15.05], [-2.17, 5.79, 15.58], [-1.18, 7.64, 16.12], [-3.88, 5.09, 16.44], [-2.89, 8.34, 16.98], [-0.19, 6.36, 17.5], [-5.26, 3.81, 17.69], [-2.89, 5.79, 18.21], [-3.88, 7.64, 18.75], [-1.18, 5.09, 19.08], [-2.17, 8.34, 19.61], [-4.88, 6.35, 20.12], [-4.85, 8.9, 20.34], [-2.21, 5.82, 20.9], [-1.21, 7.63, 21.37], [-3.91, 5.11, 21.7], [-2.86, 8.38, 22.39], [-0.2, 6.34, 22.71], [-5.19, 3.73, 22.87], [-3.03, 5.89, 23.69], [-4.13, 7.67, 24.13], [-1.44, 4.82, 24.13], [-2.46, 8.5, 25.14], [-5.5, 6.34, 25.33], [-5.04, 8.92, 7.3], [-7.62, 6.23, 7.49], [1.22, 2.55, 8.25], [-6.3, 5.04, 8.41], [2.74, 3.48, 9.11], [0.1, 1.27, 9.36], [0.11, 3.8, 9.9], [-7.36, 5.95, 10.23], [-6.28, 7.63, 10.85], [-8.94, 5.06, 11.14], [2.21, 3.31, 11.73], [-5.24, 6.35, 12.15], [-5.25, 8.89, 12.47], [-7.95, 5.79, 12.94], [1.18, 2.55, 13.48], [-6.24, 5.09, 13.8], [2.89, 3.25, 14.34], [0.19, 1.27, 14.87], [0.19, 3.81, 15.05], [-7.24, 5.79, 15.58], [-6.24, 7.64, 16.12], [-8.95, 5.09, 16.44], [2.17, 3.25, 16.98], [-5.26, 6.36, 17.5], [-5.26, 8.9, 17.69], [-7.95, 5.79, 18.21], [1.18, 2.55, 18.75], [-6.24, 5.09, 19.08], [2.89, 3.25, 19.61], [0.18, 1.27, 20.14], [0.18, 3.82, 20.36], [-7.27, 5.77, 20.89], [-6.23, 7.63, 21.36], [-8.96, 5.04, 21.73], [2.2, 3.28, 22.17], [-5.27, 6.32, 22.71], [-5.36, 8.89, 22.96], [-7.94, 5.77, 23.63], [1.34, 2.51, 23.92], [-6.22, 4.82, 24.24], [2.64, 3.47, 25.02], [0.15, 1.73, 25.4], [0.03, 3.84, 7.3], [2.51, 6.23, 7.49], [-3.85, 2.55, 8.25], [3.83, 5.04, 8.41], [-2.32, 3.48, 9.11], [0.1, 6.35, 9.36], [-4.95, 3.8, 9.9], [2.77, 5.95, 10.23], [-1.21, 2.54, 10.85], [1.19, 5.06, 11.14], [-2.86, 3.31, 11.73], [-0.18, 1.26, 12.15], [-0.18, 3.8, 12.47], [2.17, 5.79, 12.94], [-3.88, 2.55, 13.48], [3.88, 5.09, 13.8], [-2.17, 3.25, 14.34], [0.19, 6.36, 14.87], [-4.87, 3.81, 15.05], [2.89, 5.79, 15.58], [-1.18, 2.55, 16.12], [1.18, 5.09, 16.44], [-2.89, 3.25, 16.98], [-0.19, 1.27, 17.5], [-0.19, 3.81, 17.69], [2.17, 5.79, 18.21], [-3.88, 2.55, 18.75], [3.88, 5.09, 19.08], [-2.17, 3.25, 19.61], [0.16, 6.36, 20.13], [-4.85, 3.81, 20.34], [2.85, 5.86, 20.86], [-1.16, 2.53, 21.39], [1.18, 5.11, 21.71], [-2.72, 3.44, 22.48], [-0.16, 1.24, 22.74], [-0.12, 3.77, 23.01], [2.18, 5.85, 23.54], [-3.98, 2.44, 24.08], [3.92, 5.24, 24.48], [-2.35, 3.36, 25.18], [-0.25, 5.93, 25.33], [-1.2, 5.7, 46.46], [1.01, 5.91, 45.78], [-4.64, 3.29, 45.4], [-2.11, 3.94, 45.28], [0.07, 4.11, 44.53], [1.41, 6.25, 43.48], [-4.81, 3.06, 42.73], [-2.21, 3.75, 42.58], [0.42, 4.44, 42.25], [-0.76, 6.32, 41.51], [-4.48, 3.44, 40.36], [-2.26, 3.58, 39.64], [0.32, 4.31, 39.42], [-0.47, 6.73, 39.2], [-3.32, 1.79, 38.48], [-1.99, 4.0, 37.4], [0.23, 4.14, 36.68], [-0.57, 6.56, 36.46], [-3.05, 2.2, 36.23], [-4.21, 4.04, 35.52], [0.5, 4.55, 34.43], [-0.67, 6.39, 33.71], [-3.15, 2.02, 33.49], [-3.94, 4.44, 33.26], [-1.72, 4.59, 32.55], [-0.29, 6.84, 31.44], [-3.25, 1.84, 30.49], [-3.93, 4.31, 30.28], [-1.31, 4.96, 30.2], [0.89, 5.03, 29.44], [-3.45, 2.21, 28.0], [-4.04, 4.45, 27.32], [-4.05, 6.83, 27.6], [1.05, 5.03, 27.14], [-5.01, 3.53, 25.46], [2.18, 4.01, 46.46], [-5.74, 9.3, 45.78], [-1.26, 1.6, 45.4], [1.26, 2.24, 45.28], [-6.68, 7.5, 44.53], [-5.34, 9.64, 43.48], [-1.44, 1.36, 42.73], [1.16, 2.05, 42.58], [-6.33, 7.83, 42.25], [2.62, 4.63, 41.51], [-1.1, 1.75, 40.36], [1.12, 1.89, 39.64], [-6.43, 7.7, 39.42], [2.9, 5.03, 39.2], [0.06, 0.09, 38.48], [1.39, 2.3, 37.4], [-6.53, 7.53, 36.68], [2.81, 4.86, 36.46], [0.33, 0.5, 36.23], [-0.83, 2.34, 35.52], [-6.26, 7.94, 34.43], [2.71, 4.69, 33.71], [0.23, 0.33, 33.49], [-0.57, 2.75, 33.26], [1.65, 2.89, 32.55], [2.99, 5.07, 31.38], [-10.03, 5.16, 30.55], [-0.79, 2.47, 30.13], [1.98, 3.08, 30.23], [-5.96, 8.26, 29.54], [0.16, 0.19, 28.15], [-1.11, 2.29, 27.46], [-1.53, 4.75, 27.7], [-5.99, 8.21, 27.18], [3.11, 5.55, 26.35], [-4.57, 7.4, 46.46], [-2.36, 7.61, 45.78], [-8.02, 4.99, 45.4], [-5.49, 5.63, 45.28], [-3.3, 5.8, 44.53], [-1.97, 7.94, 43.48], [-8.19, 4.75, 42.73], [-5.59, 5.45, 42.58], [-2.96, 6.14, 42.25], [-4.13, 8.02, 41.51], [-7.85, 5.14, 40.36], [-5.64, 5.28, 39.64], [-3.05, 6.0, 39.42], [-3.85, 8.42, 39.2], [-6.69, 3.48, 38.48], [-5.37, 5.69, 37.4], [-3.15, 5.83, 36.68], [-3.94, 8.25, 36.46], [-6.43, 3.89, 36.23], [-7.58, 5.73, 35.52], [-2.88, 6.24, 34.43], [-4.04, 8.08, 33.71], [-6.52, 3.72, 33.49], [-7.32, 6.14, 33.26], [-5.1, 6.28, 32.55], [-3.66, 8.42, 31.39], [-6.51, 3.74, 30.58], [-7.63, 5.86, 30.72], [-4.46, 6.67, 30.17], [-2.16, 7.0, 29.46], [-6.41, 4.33, 28.02], [-8.29, 5.52, 26.85], [1.76, 2.7, 27.73], [-1.78, 7.24, 27.13], [-4.81, 9.15, 25.46]], "relaxed_positions_A": [[-5.04, 3.84, 7.3], [-2.56, 6.23, 7.49], [-3.85, 7.64, 8.25], [-1.23, 5.04, 8.41], [-2.32, 8.57, 9.11], [-4.97, 6.35, 9.36], [-4.95, 8.89, 9.9], [-2.3, 5.95, 10.23], [-1.21, 7.63, 10.85], [-3.87, 5.06, 11.14], [-2.86, 8.4, 11.73], [-0.18, 6.35, 12.15], [-5.25, 3.8, 12.47], [-2.89, 5.79, 12.94], [-3.88, 7.64, 13.48], [-1.18, 5.09, 13.8], [-2.17, 8.34, 14.34], [-4.87, 6.36, 14.87], [-4.87, 8.9, 15.05], [-2.17, 5.79, 15.58], [-1.18, 7.64, 16.12], [-3.88, 5.09, 16.44], [-2.89, 8.34, 16.98], [-0.19, 6.36, 17.5], [-5.26, 3.81, 17.69], [-2.89, 5.79, 18.21], [-3.88, 7.64, 18.75], [-1.18, 5.09, 19.08], [-2.17, 8.34, 19.61], [-4.88, 6.35, 20.1], [-4.85, 8.9, 20.33], [-2.2, 5.82, 20.88], [-1.2, 7.63, 21.38], [-3.89, 5.09, 21.72], [-2.87, 8.35, 22.38], [-0.2, 6.33, 22.69], [-5.18, 3.73, 22.89], [-3.03, 5.87, 23.76], [-4.13, 7.68, 24.14], [-1.45, 4.77, 24.17], [-2.45, 8.5, 25.13], [-5.62, 6.44, 25.29], [-5.04, 8.92, 7.3], [-7.62, 6.23, 7.49], [1.22, 2.55, 8.25], [-6.3, 5.04, 8.41], [2.74, 3.48, 9.11], [0.1, 1.27, 9.36], [0.11, 3.8, 9.9], [-7.36, 5.95, 10.23], [-6.28, 7.63, 10.85], [-8.94, 5.06, 11.14], [2.21, 3.31, 11.73], [-5.24, 6.35, 12.15], [-5.25, 8.89, 12.47], [-7.95, 5.79, 12.94], [1.18, 2.55, 13.48], [-6.24, 5.09, 13.8], [2.89, 3.25, 14.34], [0.19, 1.27, 14.87], [0.19, 3.81, 15.05], [-7.24, 5.79, 15.58], [-6.24, 7.64, 16.12], [-8.95, 5.09, 16.44], [2.17, 3.25, 16.98], [-5.26, 6.36, 17.5], [-5.26, 8.9, 17.69], [-7.95, 5.79, 18.21], [1.18, 2.55, 18.75], [-6.24, 5.09, 19.08], [2.89, 3.25, 19.61], [0.19, 1.27, 20.12], [0.18, 3.82, 20.35], [-7.25, 5.76, 20.87], [-6.22, 7.62, 21.37], [-8.95, 5.04, 21.74], [2.2, 3.26, 22.15], [-5.24, 6.31, 22.69], [-5.36, 8.89, 22.95], [-7.94, 5.75, 23.61], [1.36, 2.51, 23.94], [-6.2, 4.83, 24.27], [2.66, 3.51, 24.97], [0.18, 1.75, 25.4], [0.03, 3.84, 7.3], [2.51, 6.23, 7.49], [-3.85, 2.55, 8.25], [3.83, 5.04, 8.41], [-2.32, 3.48, 9.11], [0.1, 6.35, 9.36], [-4.95, 3.8, 9.9], [2.77, 5.95, 10.23], [-1.21, 2.54, 10.85], [1.19, 5.06, 11.14], [-2.86, 3.31, 11.73], [-0.18, 1.26, 12.15], [-0.18, 3.8, 12.47], [2.17, 5.79, 12.94], [-3.88, 2.55, 13.48], [3.88, 5.09, 13.8], [-2.17, 3.25, 14.34], [0.19, 6.36, 14.87], [-4.87, 3.81, 15.05], [2.89, 5.79, 15.58], [-1.18, 2.55, 16.12], [1.18, 5.09, 16.44], [-2.89, 3.25, 16.98], [-0.19, 1.27, 17.5], [-0.19, 3.81, 17.69], [2.17, 5.79, 18.21], [-3.88, 2.55, 18.75], [3.88, 5.09, 19.08], [-2.17, 3.25, 19.61], [0.17, 6.36, 20.11], [-4.84, 3.82, 20.34], [2.86, 5.86, 20.84], [-1.15, 2.53, 21.4], [1.19, 5.1, 21.72], [-2.69, 3.46, 22.47], [-0.15, 1.25, 22.72], [-0.09, 3.78, 23.02], [2.19, 5.86, 23.5], [-4.01, 2.41, 24.12], [3.92, 5.26, 24.49], [-2.32, 3.25, 25.14], [-0.22, 5.95, 25.32], [-1.22, 5.66, 46.21], [0.99, 5.87, 45.53], [-4.66, 3.25, 45.15], [-2.14, 3.9, 45.03], [0.05, 4.07, 44.28], [1.38, 6.21, 43.23], [-4.84, 3.02, 42.48], [-2.24, 3.71, 42.33], [0.39, 4.4, 42.0], [-0.78, 6.28, 41.26], [-4.5, 3.4, 40.11], [-2.28, 3.54, 39.39], [0.3, 4.27, 39.17], [-0.5, 6.69, 38.95], [-3.34, 1.75, 38.23], [-2.01, 3.96, 37.15], [0.2, 4.1, 36.43], [-0.59, 6.52, 36.21], [-3.08, 2.16, 35.98], [-4.23, 4.0, 35.27], [0.47, 4.51, 34.18], [-0.69, 6.35, 33.46], [-3.17, 1.98, 33.24], [-3.97, 4.4, 33.02], [-1.75, 4.55, 32.3], [-0.3, 6.85, 31.24], [-3.26, 1.79, 30.39], [-3.96, 4.29, 30.03], [-1.3, 4.96, 30.06], [0.87, 4.99, 29.35], [-3.4, 2.14, 27.96], [-4.04, 4.35, 27.45], [-4.07, 6.76, 27.46], [1.08, 5.03, 27.1], [-4.96, 3.59, 25.48], [2.16, 3.97, 46.21], [-5.76, 9.26, 45.53], [-1.29, 1.56, 45.15], [1.24, 2.2, 45.03], [-6.7, 7.46, 44.28], [-5.37, 9.6, 43.23], [-1.46, 1.32, 42.48], [1.14, 2.02, 42.33], [-6.36, 7.79, 42.0], [2.6, 4.59, 41.26], [-1.12, 1.71, 40.11], [1.09, 1.85, 39.39], [-6.45, 7.66, 39.17], [2.88, 4.99, 38.95], [0.03, 0.05, 38.23], [1.36, 2.26, 37.15], [-6.55, 7.49, 36.43], [2.78, 4.82, 36.21], [0.3, 0.46, 35.98], [-0.86, 2.3, 35.27], [-6.28, 7.9, 34.18], [2.69, 4.65, 33.46], [0.21, 0.29, 33.24], [-0.59, 2.71, 33.02], [1.63, 2.85, 32.3], [2.99, 5.05, 31.2], [-10.03, 5.13, 30.44], [-0.81, 2.44, 30.0], [2.02, 3.07, 30.07], [-5.94, 8.25, 29.41], [0.16, 0.18, 28.1], [-1.07, 2.24, 27.46], [-1.51, 4.7, 27.58], [-5.98, 8.23, 27.1], [3.15, 5.51, 26.36], [-4.6, 7.36, 46.21], [-2.39, 7.57, 45.53], [-8.04, 4.95, 45.15], [-5.52, 5.59, 45.03], [-3.33, 5.76, 44.28], [-1.99, 7.9, 43.23], [-8.21, 4.71, 42.48], [-5.61, 5.41, 42.33], [-2.98, 6.1, 42.0], [-4.16, 7.98, 41.26], [-7.88, 5.1, 40.11], [-5.66, 5.24, 39.39], [-3.08, 5.96, 39.17], [-3.87, 8.38, 38.95], [-6.72, 3.44, 38.23], [-5.39, 5.65, 37.15], [-3.17, 5.79, 36.43], [-3.97, 8.21, 36.21], [-6.45, 3.85, 35.98], [-7.61, 5.69, 35.27], [-2.91, 6.2, 34.18], [-4.07, 8.04, 33.46], [-6.55, 3.68, 33.24], [-7.34, 6.1, 33.02], [-5.12, 6.24, 32.3], [-3.67, 8.43, 31.22], [-6.56, 3.7, 30.44], [-7.66, 5.83, 30.53], [-4.46, 6.68, 30.04], [-2.22, 6.93, 29.35], [-6.44, 4.25, 27.96], [-8.27, 5.49, 26.82], [1.79, 2.71, 27.61], [-1.83, 7.18, 27.08], [-4.76, 9.2, 25.44]], "largest_force_eV_per_A": 0.04}, "notes_on_the_results": {"warnings": ["ZrO₂'s bare levels, and so the dipole, are those of its partly filled plane, and may be far from a real surface's. So may the line-up, where the crystals hardly bond.", "The joined cell has rearranged, moving an atom of O in Nd₂O₃ by 1.6 Å, and another search could end elsewhere."]}, "run_times": ["structure search with the learned potential PET-MAD and D3 (231 atoms): 655 s on 16 vCPUs (AMD EPYC).", "r²SCAN+rVV10 potentials and edges of a bulk crystal in our DFT code, 2 runs (5 to 12 atoms): 8 s each on 16 vCPUs (AMD EPYC, Intel Xeon).", "HSE06 band edges of a bulk crystal in our DFT code (12 atoms): 8 s on 16 vCPUs (AMD EPYC).", "HSE06 band edges of a bulk crystal in our DFT code (5 atoms): 29 s on 16 vCPUs (AMD EPYC).", "r²SCAN+rVV10 relaxation of a slab in our DFT code, 3 runs (105 to 231 atoms): 109 to 1,212 s each on 16 vCPUs (AMD EPYC).", "r²SCAN+rVV10 single point of a slab in our DFT code, 3 runs (105 to 231 atoms): 59 to 273 s each on 16 vCPUs (AMD EPYC, Intel Xeon)."]}